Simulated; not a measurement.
{"formula": "Ta4W5", "space_group": "P-3m1", "property": "orbital make-up of the electronic states", "method": {"name": "r²SCAN, with Löwdin's projections of the states", "program": "our DFT code", "known_error": "In our tests on 61 crystals, our DFT code and VASP agreed within 0.05 eV on a centre and 1 point on a share nine times in ten, but another choice of orbitals often changes a share by 10 to 60% of itself, and typically moves a centre by 0.1 eV, or by 0.3 for an early metal's d and 0.7 for a metal's p."}, "notes": ["Our DFT code projects the states on free atoms' orbitals, made orthogonal by Löwdin's method, and our own script averages over energy, so counts and shares are approximate.", "A shell's centre is the mean energy of the middle 80% of its filled states, over all its element's atoms, and its marks are the means around their 10% and 90% points. Its count includes its share of the bonds, so a formally empty shell has one too.", "Energies are from the Fermi level, and states are counted down to −17 eV. A shell may have gaps between its marks, so its centre is a mean and needn't be a level. Weight in a distant band can pull a mark far out, and the centre too.", "Densities of states are of both spins, and are converged to about 5%, except beside narrow peaks and in dips. Those at the Fermi level are averaged over about 0.1 eV, so beside a steep edge they take in its tail.", "The rest of the states lies in shells that aren't named, such as most elements' outer s, or in no orbital, as between the atoms. Most metals' empty p shells aren't projected on, so their neighbours' counts and shares take in part of that weight.", "These states are calculated without spin–orbit coupling, which would split Ta 5d and W 5d."], "caution": "The crystal's structure or ground state is in some doubt; see the notes after the results.", "structure": {"cell": {"a": 4.555, "c": 8.36}, "sites": [["Ta", "2c", 0, 0, 0.3295], ["Ta", "2d", "1/3", "2/3", 0.1109], ["W", "1a", 0, 0, 0], ["W", "2d", "1/3", "2/3", 0.4513], ["W", "2d", "1/3", "2/3", 0.7737]], "relaxed_in": "r²SCAN", "starting_structure": "a guess, made by putting other elements into another crystal's structure, and relaxing or resizing it with learned potentials"}, "values": {"filled_shells": {"Ta 5d": {"electrons_per_atom": 4.0, "centre_eV": -2.18, "lower_mark_eV": -4.4, "upper_mark_eV": -0.5}, "W 5d": {"electrons_per_atom": 5.0, "centre_eV": -2.17, "lower_mark_eV": -4.3, "upper_mark_eV": -0.6}}, "states_at_the_fermi_level_per_eV_per_atom": 0.59, "mean_states_per_eV_per_atom_in_ranges_from_the_fermi_level": {"−1.5 to 0 eV": 1.22, "−0.3 to 0 eV": 0.78, "0 to 0.3 eV": 0.45, "0 to 1.5 eV": 0.35}, "shares_at_the_fermi_level_percent": {"W 5d": 48, "Ta 5d": 34, "the rest": 18}, "states_at_the_fermi_level_per_eV_per_atom_of_its_element": {"Ta 5d": 0.45, "W 5d": 0.51}}, "ground_state": {"method": "r²SCAN", "program": "our DFT code", "energy_above_hull_meV_per_atom": 0, "magnetic_order": "none"}, "notes_on_the_results": {"notes": ["Within 1.5 eV of the Fermi level the density of states, per eV and atom and averaged over about 0.1 eV, is highest (1.73) at −0.90 eV. It stays above half of that from −2.48 to −0.23 eV, which reaches beyond those 1.5 eV. Within 1.5 eV of the Fermi level it is lowest (0.27) at +0.90 eV.", "The remaining notes are on the crystal's structure and ground state.", "Learned potentials relaxed some other structures of this formula and put them higher, and DFT didn't calculate them, so one may still be lower."]}, "run_times": {"this_property": ["Our DFT code, r²SCAN single point with density of states (9 atoms, 405 k-points, 2,312-point k-mesh for the density of states): 13 s on 16 vCPUs (AMD EPYC)."]}}